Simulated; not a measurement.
{"formula": "CeSCl", "space_group": "P2_1/c", "property": "refractive index and optical absorption", "method": {"name": "r²SCAN+rVV10 by independent particles, moved to HSE06's gap, without excitons, local fields, phonons or spin–orbit coupling", "program": "dft", "known_error": "We have no test on magnets, and in our tests on 54 other crystals with direct gaps over 1.2 eV, it missed the refractive index measured below the gap by 3% on average."}, "notes": ["Spin–orbit coupling, which is left out, splits a partly filled f shell, and may change the gap and this spectrum markedly.", "The onsets share the error of HSE06's gap. We have no test on such magnets, and in our tests on 44 magnetic insulators of 3d metals HSE06 missed the measured gap by 0.7 eV on average.", "Coordinates of k are in the reciprocal axes of the conventional cell.", "The remaining notes are on the crystal's structure and ground state.", "r²SCAN leaves the 4f electron of trivalent Ce at the Fermi level, which can make an insulator a metal. A partly filled 4f shell has several states in r²SCAN, and a calculation can end in one that is up to 0.1 eV per atom above the lowest.", "r²SCAN+rVV10 can choose the wrong magnetic order, or give one to a crystal that really has none."], "caution": "Some of these results are doubtful; see the notes after them.", "values": {"refractive_index_at_long_wavelengths": 2.01, "electronic_permittivity": 4.05, "refractive_index_at_589_nm": 2.06, "refractive_index_at_589_nm_by_polarisation": {"perpendicular to the bc plane": 2.0, "along c": 2.09, "along b": 2.11}, "birefringence_at_long_wavelengths": 0.097, "birefringence_at_589_nm": 0.113, "abbe_number": 25, "onset_of_direct_absorption_at_1_per_μm_eV": 3.42, "onset_above_band_gap_eV": 0.01, "onset_of_direct_absorption_at_10_per_μm_eV": 3.5, "direct_absorption_at_589_nm_per_μm": 0, "efficiency_of_an_ideal_solar_cell_0.5_μm_thick_by_direct_absorption_percent": 1.5}, "structure": {"cell": {"a": 6.974, "b": 6.854, "c": 7.072, "beta": 102.11}, "sites": [["Ce", "4e", 0.193, 0.0395, 0.293], ["S", "4e", 0.0562, 0.7478, 0.5127], ["Cl", "4e", 0.4533, 0.202, 0.6355]], "relaxed_in": "r²SCAN+rVV10", "starting_structure": "a guess, made by putting other elements into another crystal's structure, and relaxing or resizing it with learned potentials"}, "ground_state": {"method": "r²SCAN+rVV10", "program": "dft", "energy_above_hull_meV_per_atom": 10, "magnetic_order": "ferromagnetic", "kind_of_order_is_decided_in_this_method": false}, "notes_on_the_results": {"notes": ["Every transition is moved up by 2.56 eV, which makes the least direct gap 3.42 eV, as in HSE06. That is also its band gap, to within 0.02 eV.", "The transition across r²SCAN+rVV10's least direct gap, at the zone-boundary point k = (0.5, 0.5, 0), is weak: its Kane energy 2|p|²/m is 0.01 eV, as a mean over polarisations. Several states lie at each end, and the Kane energy is summed over those at one end. The first transition at that point whose mean Kane energy is 1 eV or more lies 2.41 eV higher. But absorption is strong just above that gap, so the transition across the least direct gap doesn't describe the edge.", "The polarisations' onsets lie close together: their spread, from where one reaches 1 per μm to where all do, is 0.03 eV.", "Up to 10 eV, the mean ε₂, smoothed by 0.1 eV, has peaks of 0.87 at 3.6 eV and 1.5 at 5.4 eV.", "The shift exceeds the gap that it corrects, so the strength of the absorption near the edge is uncertain. Where that absorption is strong, the index is uncertain too, even at long wavelengths. In a magnet one shift for all transitions is crude, and those within an ion's own shell, which colour many such crystals, are missing. r²SCAN+rVV10 misplaces the f levels of Ce, so the transitions from or to them are unreliable.", "The remaining notes are on the crystal's structure and ground state.", "The magnetic order is undecided, since the lowest states are too close to rank with confidence.", "Beside the open 4f shell of trivalent Ce, the gap in r²SCAN+rVV10 usually opens at the 4f levels, and one of this size was typically a third of HSE06's in our tests."]}, "run_times": {"this_property": ["HSE06 single point with band energies (12 atoms, 3×3×3 k-mesh, bands at 8 k-points, spin-polarised): 33 min on 16 vCPUs (Intel Xeon).", "r²SCAN+rVV10 single point with independent-particle optics, 2 runs (12 atoms, 144 k-points, spin-polarised): 6.1 min (1 k-point for the optics, 67 empty bands) and 26 min (108 empty bands, k·p interpolation between the k-points) on 16 vCPUs (Intel Xeon).", "Together these used 17 vCPU-hours."]}}